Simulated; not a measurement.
{"series": "Ordered monolayers: R = 1H,1H,2H,2H-perfluorohexyl; bare α-Al₂O₃(0001); 2.04 molecules per nm²", "what_changes": "the head", "about": "These values are gathered from the members' own records, and the series may have further members that aren't given here. A pair of members is compared in the methods that have both. The methods disagree on it if two put it in opposite orders, each by more than any stated margin, and it's otherwise too close to tell if one is within that margin. Signs are counted likewise. A percentage is null where the mean size is within the margin. Agreement between methods doesn't show that they're right.", "quantities": [{"quantity": "the energy of the equation, per molecule, in eV", "members": [{"member": "R–COOH → RCOO* + H*", "note": "One of the face's Al has moved by 0.9 Å under the layer, and the values include that change of the face. ", "rev-vdW-DF2": -2.88, "r²SCAN+rVV10": -3.09, "optB88-vdW": -3.27, "BEEF-vdW": -2.64}, {"member": "R–PO(OH)₂ → RPO₃H* + H*", "note": "Protons moved as it relaxed. In each cell the molecules have given 4 to the face, where by the equation they give 2. The values are of the relaxed structure. One of the face's Al has moved by 0.9 Å under the layer, and the values include that change of the face.", "rev-vdW-DF2": -4.54, "r²SCAN+rVV10": -4.77, "optB88-vdW": -4.96, "BEEF-vdW": -4.35}, {"member": "R–SH → RS* + H*", "rev-vdW-DF2": -2.31, "r²SCAN+rVV10": -2.54, "optB88-vdW": -2.64, "BEEF-vdW": -2.07}], "agreement": {"margin": 0.1, "r²SCAN+rVV10 against rev-vdW-DF2": {"on_each_member's_sign": {"agree": 3, "disagree": 0}, "on_each_pair's_order": {"agree": 3, "disagree": 0}, "mean_difference": -0.223, "mean_absolute_difference_as_percent_of_the_mean_size": 6.9, "mean_absolute_difference_in_changes_between_members_as_percent_of_their_mean_size": 0.9}, "optB88-vdW against rev-vdW-DF2": {"on_each_member's_sign": {"agree": 3, "disagree": 0}, "on_each_pair's_order": {"agree": 3, "disagree": 0}, "mean_difference": -0.38, "mean_absolute_difference_as_percent_of_the_mean_size": 11.7, "mean_absolute_difference_in_changes_between_members_as_percent_of_their_mean_size": 4.0}, "BEEF-vdW against rev-vdW-DF2": {"on_each_member's_sign": {"agree": 3, "disagree": 0}, "on_each_pair's_order": {"agree": 3, "disagree": 0}, "mean_difference": 0.223, "mean_absolute_difference_as_percent_of_the_mean_size": 6.9, "mean_absolute_difference_in_changes_between_members_as_percent_of_their_mean_size": 2.2}}}, {"quantity": "the change of work function, in eV"}]}